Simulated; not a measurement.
{"material": "F-43m BP(110) on Cc Cu₂SiSe₃(010)", "family": "junctions of semiconductors and insulators", "design": {"substrate": "Cu2SiSe3", "film": "BP", "fit": 1}, "method": "One abrupt interface between two stoichiometric slabs in vacuum, at 0 K, with the film strained to the substrate. Indices are on the axes of each space group's standard setting. Each crystal was relaxed beforehand in r²SCAN+rVV10 in VASP. The learned potential PET-MAD ranked its faces and endings, and with D3 chose the arrangement, and but for magnetic metals and some other magnets set the film's thinning and inner displacements and each slab's far face, which DFT holds as they are. r²SCAN+rVV10 in our DFT code (PAW, 480 eV, dipole correction) relaxed up to 6 Å on each side of the interface, and the same atoms of each slab alone, for up to three pairs of endings. The values are those of the pair with the highest work of separation less the cost of its two cuts, which is the potential's less what the bare slabs gain in DFT. Band edges are those of the unstrained bulk crystals in HSE06, plus any spin–orbit shift from r²SCAN in VASP, lined up by the atoms' potentials in each slab's middle, and followed to the interface along any field there.", "check_against_measurements": {"summary": "The valence offsets were compared with published measurements on 103 pairs, whatever face was measured, and the conduction offsets on 40, many of them derived from measured gaps. They were 0.91 and 0.93 eV off (root mean square). Half of the valence offsets were within 0.38 eV, but 19 missed by over 1 eV, and the worst by 3.9 eV. Sorted afterwards, those with a face that is said to be made neutral by a partly filled plane, or with a warning of a field, did no better than predicting no change, and those with a gap of over 6 eV were about 1.2 eV off. The work and the dipole are unchecked. About a fifth of the library was added after this comparison: most of its magnets, ordered alloys and semimetals, every crystal of over 24 atoms, and those with Pr, Nd or a noble gas.", "properties": {"valence offset": {"bar": "missed, with a mean error in a change of 0.92 eV, against a bar of 0.35 and 1.76 for predicting no change", "least_change_taken_as_resolved": "0.95 eV"}, "conduction offset": {"bar": "missed, with a mean error in a change of 0.70 eV, against a bar of 0.35 and 1.42 for predicting no change", "least_change_taken_as_resolved": "0.95 eV"}}}, "known_limit": "Our DFT code often warns that a k-mesh, which is shifted off Γ, lacks the crystal's symmetry. For 107 bulk crystals with that warning, the HSE06 gaps were within 0.1 eV of VASP's. Its effect on the slabs is untested.", "warnings": ["Nothing tests how far the two crystals would react in time, or whether this interface could be grown. Other faces, endings or oxygen contents can give very different values."], "caution": "Some of these results are doubtful; see the notes after them.", "substrate": {"formula": "Cu2SiSe3", "space_group": "Cc", "lattice_lengths_A": [6.653, 11.686, 6.659], "face": "(010)", "cells_in_the_ending": 1, "outer_planes_before_relaxing": "CuSiSe₂, Cu₂Se₂ at 2.0 Å", "on_the_relaxed_bare_face": "each element's outermost atom lies at a depth of 0.0 Å for Se, 1.0 Å for Cu and 1.0 Å for Si", "hse06_gap_eV": 1.41, "r2scan_rvv10_gap_without_spin_orbit_coupling_eV": 0.71, "spin_orbit_coupling_included": true, "bare_ionisation_energy_eV": 5.57, "bare_electron_affinity_eV": 4.16}, "film": {"formula": "BP", "space_group": "F-43m", "lattice_lengths_A": [4.527, 4.527, 4.527], "face": "(110)", "cells_in_the_ending": 1, "outer_planes_before_relaxing": "BP, BP at 1.6 Å", "on_the_relaxed_bare_face": "each element's outermost atom lies at a depth of 0.0 Å for P and 0.5 Å for B", "note": "The lattice lengths are the unstrained crystal's, and the bare levels the strained film's.", "hse06_gap_eV": 1.95, "r2scan_rvv10_gap_without_spin_orbit_coupling_eV": 1.38, "spin_orbit_coupling_included": false, "bare_ionisation_energy_eV": 5.95, "bare_electron_affinity_eV": 4.0}, "fit": "6 cells of BP(110) on 2 of Cu₂SiSe₃(010), with [1-1-1] along [101], in 84.1 Å² and 264 atoms; the film is strained by −0.8% and −2.6% in the plane and +0.7% along its normal", "values": {"valence_offset_eV": 0.15, "conduction_offset_eV": 0.69, "work_of_separation_J_per_m2": 1.18, "shortest_distance_across_A": 2.03, "interface_dipole_eV": 0.53, "alignment": "between types I and II, as the two valence edges are nearly level"}, "standard_errors": {}, "definitions": {"valence_offset_eV": "The film's valence edge less the substrate's.", "conduction_offset_eV": "The film's conduction edge less the substrate's.", "work_of_separation_J_per_m2": "The energy to part the interface into two relaxed slabs, with the film still strained.", "shortest_distance_across_A": "The shortest distance between an atom of the substrate and one of the film.", "interface_dipole_eV": "How far joining raises the film's levels against the substrate's, from where a common vacuum level puts them."}, "search": ["the learned potential PET-MAD, with D3's dispersion, relaxed 32 placings, and has a work of separation of 1.26 J/m² for this one", "Cu₂SiSe₃ ends, before relaxing and in one cell of its face, in CuSiSe₂, Cu₂Se₂ at 2.0 Å", "BP ends, before relaxing and in one cell of its face, in BP, BP at 1.6 Å"], "other_endings": [], "bonding": "shortest distance across 2.03 Å (B–Se, the film's atom first); contacts within 1.17 times their covalent radii and 0.7 Å of both atoms' shortest: B–Se 4.8 per nm² at 2.03–2.24 Å, B–Si 1.2 per nm² at 2.09 Å, B–Cu 1.2 per nm² at 2.18 Å, P–Cu 2.4 per nm² at 2.21–2.37 Å, P–Si 2.4 per nm² at 2.24–2.42 Å, P–Se 1.2 per nm² at 2.45 Å", "structure": {"cell_A": [[-4.545, 6.317, 0.0], [-8.761, -6.317, 0.0], [0.0, 0.0, 57.6]], "symbols": "Se Se Si Cu Se Cu Cu Se Cu Si Se Se Se Se Si Cu Se Cu Cu Se Cu Si Se Se Se Se Si Cu Se Cu Cu Se Cu Si Se Se Se Se Si Cu Se Cu Cu Se Cu Si Se Se Se Se Si Cu Se Cu Cu Se Cu Si Se Se Se Se Si Cu Se Cu Cu Se Cu Si Se Se Se Se Si Cu Se Cu Cu Se Cu Si Se Se Se Se Si Cu Se Cu Cu Se Cu Si Se Se B P B P B P B P B P B P B P B P B P B P B P B P B P B P B P B P B P B P B P B P B P B P B P B P B P B P B P B P B P B P B P B P B P B P B P B P B P B P B P B P B P B P B P B P B P B P B P B P B P B P B P B P B P B P B P B P B P B P B P B P B P B P B P B P B P B P B P B P B P B P B P B P B P B P B P B P B P B P B P B P B P B P B P B P", "substrate_atoms": 96, "positions_from_the_learned_potential_A": [[-10.94, -0.91, 6.5], [-8.69, -3.88, 6.66], [-10.57, -2.92, 7.36], [-12.74, 0.26, 7.51], [-3.25, 2.3, 8.65], [-10.05, -0.16, 8.6], [-5.55, 3.07, 8.75], [-7.69, -0.82, 8.87], [-2.29, 3.16, 10.66], [-4.44, 6.16, 10.69], [-11.03, -0.76, 10.72], [-8.75, -4.07, 10.77], [-7.71, -0.91, 12.61], [-3.3, 2.39, 12.68], [-5.47, 3.01, 12.68], [-9.98, -0.0, 12.71], [-8.72, -3.96, 14.52], [-13.25, -0.02, 14.56], [-10.98, -3.18, 14.67], [-10.99, -0.8, 14.71], [-5.6, 3.16, 16.52], [-9.85, -0.15, 16.55], [-7.68, -0.77, 16.55], [-3.33, 2.25, 16.62], [-11.03, -0.91, 18.46], [-8.74, -3.93, 18.53], [-10.91, -3.31, 18.53], [-4.54, 6.31, 18.55], [-3.29, 2.36, 20.36], [-9.92, -0.02, 20.4], [-5.54, 3.14, 20.52], [-7.67, -0.8, 20.55], [-2.27, 3.16, 22.36], [-13.18, -0.15, 22.39], [-11.01, -0.77, 22.39], [-8.76, -4.07, 22.46], [-7.77, -0.94, 24.27], [-3.35, 2.31, 24.29], [-5.5, 3.02, 24.39], [-10.12, 0.04, 24.47], [-8.61, -3.87, 26.15], [-0.1, 0.03, 26.31], [-10.85, -3.16, 26.04], [-11.23, -0.9, 26.4], [-6.75, 2.9, 28.59], [-11.03, -0.24, 28.57], [-6.81, -0.48, 28.5], [-2.19, 2.29, 28.32], [-4.29, -0.91, 6.5], [-6.58, 2.44, 6.66], [-8.46, 3.4, 7.36], [-6.09, 0.26, 7.51], [-9.91, 2.3, 8.65], [-3.4, -0.16, 8.6], [-7.66, -3.24, 8.75], [-5.58, 5.5, 8.87], [-4.4, -3.16, 10.66], [-6.55, -0.16, 10.69], [-4.37, -0.76, 10.72], [-6.65, 2.24, 10.77], [-5.6, 5.4, 12.61], [-9.96, 2.39, 12.68], [-7.58, -3.31, 12.68], [-3.33, -0.0, 12.71], [-6.61, 2.36, 14.52], [-6.6, -0.02, 14.56], [-8.87, 3.14, 14.67], [-4.34, -0.8, 14.71], [-7.71, -3.16, 16.52], [-3.2, -0.15, 16.55], [-5.58, 5.54, 16.55], [-9.98, 2.25, 16.62], [-4.38, -0.91, 18.46], [-6.63, 2.39, 18.53], [-8.8, 3.01, 18.53], [-6.65, -0.0, 18.55], [-9.94, 2.36, 20.36], [-3.27, -0.02, 20.4], [-7.65, -3.18, 20.52], [-5.56, 5.52, 20.55], [-8.93, 3.16, 22.36], [-6.53, -0.15, 22.39], [-4.36, -0.77, 22.39], [-6.65, 2.25, 22.46], [-5.65, 5.41, 24.28], [-9.86, 2.41, 24.4], [-7.48, -3.32, 24.31], [-3.41, -0.06, 24.42], [-6.52, 2.21, 26.23], [-6.38, -0.13, 25.98], [-8.75, 2.96, 26.55], [-4.25, -0.91, 26.45], [-7.52, -2.73, 28.01], [-3.14, 0.24, 28.12], [-5.91, 5.17, 28.05], [-10.32, 1.94, 28.12], [-7.27, 3.6, 50.61], [-6.3, 2.03, 51.1], [-5.27, 2.0, 49.34], [-4.09, -2.72, 49.31], [-7.52, 3.58, 47.69], [-6.37, 2.01, 47.71], [-5.27, 2.0, 46.09], [-4.07, -2.72, 46.09], [-7.52, 3.58, 44.48], [-6.37, 2.01, 44.48], [-5.27, 2.0, 42.87], [-4.07, -2.72, 42.87], [-7.52, 3.58, 41.26], [-6.37, 2.01, 41.26], [-5.27, 2.0, 39.65], [-4.07, -2.72, 39.65], [-7.52, 3.58, 38.03], [-6.37, 2.01, 38.03], [-5.27, 2.0, 36.42], [-4.07, -2.72, 36.42], [-7.51, 3.59, 34.82], [-6.37, 2.02, 34.82], [-5.28, 2.01, 33.21], [-4.06, -2.71, 33.22], [-7.53, 3.62, 31.6], [-6.39, 2.04, 31.6], [-5.35, 2.08, 29.99], [-3.98, -2.68, 29.92], [-11.65, 0.44, 50.61], [-10.68, -1.13, 51.1], [-9.65, -1.16, 49.34], [-8.47, -5.88, 49.31], [-11.9, 0.43, 47.69], [-10.75, -1.14, 47.71], [-9.65, -1.15, 46.09], [-8.45, -5.88, 46.09], [-11.9, 0.43, 44.48], [-10.75, -1.15, 44.48], [-9.65, -1.15, 42.87], [-8.45, -5.88, 42.87], [-11.9, 0.43, 41.26], [-10.75, -1.15, 41.26], [-9.65, -1.15, 39.65], [-8.45, -5.88, 39.65], [-11.9, 0.43, 38.03], [-10.75, -1.15, 38.03], [-9.65, -1.15, 36.42], [-8.45, -5.88, 36.42], [-11.89, 0.43, 34.82], [-10.75, -1.15, 34.82], [-9.65, -1.16, 33.21], [-8.45, -5.87, 33.21], [-11.88, 0.45, 31.62], [-10.76, -1.13, 31.62], [-9.74, -1.08, 29.99], [-8.34, -5.89, 29.95], [-2.78, 0.44, 50.61], [-1.81, -1.13, 51.1], [-5.33, 5.16, 49.34], [-4.15, 0.44, 49.31], [-3.03, 0.43, 47.69], [-1.88, -1.14, 47.71], [-5.33, 5.16, 46.09], [-4.13, 0.43, 46.09], [-3.03, 0.43, 44.48], [-1.88, -1.15, 44.48], [-5.33, 5.16, 42.87], [-4.13, 0.43, 42.87], [-3.03, 0.43, 41.26], [-1.88, -1.15, 41.26], [-5.33, 5.16, 39.65], [-4.13, 0.43, 39.65], [-3.03, 0.43, 38.03], [-1.88, -1.15, 38.03], [-5.33, 5.16, 36.42], [-4.13, 0.43, 36.42], [-3.03, 0.42, 34.81], [-1.88, -1.14, 34.8], [-5.32, 5.17, 33.18], [-4.14, 0.43, 33.2], [-3.05, 0.43, 31.58], [-1.88, -1.12, 31.56], [-5.21, 5.19, 29.99], [-4.27, 0.46, 30.02], [-7.16, -2.72, 50.61], [-6.19, -4.28, 51.1], [-9.71, 2.0, 49.34], [-8.53, -2.72, 49.31], [-7.41, -2.73, 47.69], [-6.26, -4.3, 47.71], [-9.71, 2.0, 46.09], [-8.51, -2.72, 46.09], [-7.41, -2.73, 44.48], [-6.26, -4.3, 44.48], [-9.71, 2.0, 42.87], [-8.51, -2.72, 42.87], [-7.41, -2.73, 41.26], [-6.26, -4.3, 41.26], [-9.71, 2.0, 39.65], [-8.51, -2.72, 39.65], [-7.41, -2.73, 38.03], [-6.26, -4.3, 38.03], [-9.71, 2.0, 36.42], [-8.51, -2.72, 36.42], [-7.41, -2.74, 34.81], [-6.26, -4.3, 34.81], [-9.7, 2.02, 33.19], [-8.51, -2.74, 33.19], [-7.45, -2.74, 31.53], [-6.23, -4.3, 31.54], [-9.52, 2.02, 29.97], [-8.61, -2.69, 29.91], [-2.83, 3.6, 50.61], [-1.86, 2.03, 51.1], [-9.6, -4.31, 49.34], [-4.2, 3.59, 49.31], [-3.08, 3.58, 47.69], [-1.93, 2.01, 47.71], [-9.6, -4.31, 46.09], [-4.18, 3.59, 46.09], [-3.08, 3.58, 44.48], [-1.94, 2.01, 44.48], [-9.6, -4.31, 42.87], [-4.18, 3.59, 42.87], [-3.08, 3.58, 41.26], [-1.94, 2.01, 41.26], [-9.6, -4.31, 39.65], [-4.18, 3.59, 39.65], [-3.08, 3.58, 38.03], [-1.94, 2.01, 38.03], [-9.6, -4.31, 36.42], [-4.18, 3.59, 36.42], [-3.08, 3.58, 34.82], [-1.94, 2.01, 34.81], [-9.6, -4.32, 33.2], [-4.18, 3.59, 33.21], [-3.05, 3.57, 31.61], [-1.93, 1.98, 31.58], [-9.59, -4.32, 29.94], [-4.22, 3.57, 30.08], [-7.21, 0.44, 50.61], [-6.24, -1.13, 51.1], [-5.22, -1.16, 49.34], [-8.58, 0.44, 49.31], [-7.46, 0.43, 47.69], [-6.31, -1.14, 47.71], [-5.22, -1.15, 46.09], [-8.56, 0.43, 46.09], [-7.46, 0.43, 44.48], [-6.32, -1.15, 44.48], [-5.22, -1.15, 42.87], [-8.56, 0.43, 42.87], [-7.46, 0.43, 41.26], [-6.32, -1.15, 41.26], [-5.22, -1.15, 39.65], [-8.56, 0.43, 39.65], [-7.46, 0.43, 38.03], [-6.32, -1.15, 38.03], [-5.22, -1.15, 36.42], [-8.56, 0.43, 36.42], [-7.46, 0.43, 34.83], [-6.32, -1.15, 34.82], [-5.21, -1.17, 33.23], [-8.57, 0.44, 33.23], [-7.42, 0.4, 31.68], [-6.33, -1.18, 31.65], [-5.29, -1.14, 30.03], [-8.47, 0.35, 30.09]], "relaxed_positions_A": [[-10.94, -0.91, 6.5], [-8.69, -3.88, 6.66], [-10.57, -2.92, 7.36], [-12.74, 0.26, 7.51], [-3.25, 2.3, 8.65], [-10.05, -0.16, 8.6], [-5.55, 3.07, 8.75], [-7.69, -0.82, 8.87], [-2.29, 3.16, 10.66], [-4.44, 6.16, 10.69], [-11.03, -0.76, 10.72], [-8.75, -4.07, 10.77], [-7.71, -0.91, 12.61], [-3.3, 2.39, 12.68], [-5.47, 3.01, 12.68], [-9.98, -0.0, 12.71], [-8.72, -3.96, 14.52], [-13.25, -0.02, 14.56], [-10.98, -3.18, 14.67], [-10.99, -0.8, 14.71], [-5.6, 3.16, 16.52], [-9.85, -0.15, 16.55], [-7.68, -0.77, 16.55], [-3.33, 2.25, 16.62], [-11.03, -0.91, 18.46], [-8.74, -3.93, 18.53], [-10.91, -3.31, 18.53], [-4.54, 6.31, 18.55], [-3.29, 2.36, 20.36], [-9.92, -0.02, 20.4], [-5.54, 3.14, 20.52], [-7.67, -0.8, 20.55], [-2.27, 3.16, 22.36], [-13.18, -0.15, 22.39], [-11.01, -0.77, 22.39], [-8.76, -4.07, 22.46], [-7.77, -0.94, 24.27], [-3.33, 2.31, 24.3], [-5.49, 3.0, 24.38], [-10.08, 0.05, 24.46], [-8.6, -3.89, 26.18], [-0.06, -0.02, 26.34], [-10.84, -3.18, 26.07], [-11.17, -0.91, 26.39], [-6.75, 2.84, 28.59], [-11.04, -0.23, 28.57], [-6.78, -0.38, 28.53], [-2.22, 2.31, 28.35], [-4.29, -0.91, 6.5], [-6.58, 2.44, 6.66], [-8.46, 3.4, 7.36], [-6.09, 0.26, 7.51], [-9.91, 2.3, 8.65], [-3.4, -0.16, 8.6], [-7.66, -3.24, 8.75], [-5.58, 5.5, 8.87], [-4.4, -3.16, 10.66], [-6.55, -0.16, 10.69], [-4.37, -0.76, 10.72], [-6.65, 2.24, 10.77], [-5.6, 5.4, 12.61], [-9.96, 2.39, 12.68], [-7.58, -3.31, 12.68], [-3.33, -0.0, 12.71], [-6.61, 2.36, 14.52], [-6.6, -0.02, 14.56], [-8.87, 3.14, 14.67], [-4.34, -0.8, 14.71], [-7.71, -3.16, 16.52], [-3.2, -0.15, 16.55], [-5.58, 5.54, 16.55], [-9.98, 2.25, 16.62], [-4.38, -0.91, 18.46], [-6.63, 2.39, 18.53], [-8.8, 3.01, 18.53], [-6.65, -0.0, 18.55], [-9.94, 2.36, 20.36], [-3.27, -0.02, 20.4], [-7.65, -3.18, 20.52], [-5.56, 5.52, 20.55], [-8.93, 3.16, 22.36], [-6.53, -0.15, 22.39], [-4.36, -0.77, 22.39], [-6.65, 2.25, 22.46], [-5.62, 5.4, 24.3], [-9.86, 2.42, 24.41], [-7.49, -3.33, 24.32], [-3.35, -0.06, 24.4], [-6.53, 2.17, 26.21], [-6.44, -0.22, 26.06], [-8.74, 2.95, 26.56], [-4.24, -0.88, 26.43], [-7.49, -2.63, 27.99], [-3.13, 0.24, 28.13], [-5.91, 5.15, 28.07], [-10.32, 1.96, 28.13], [-7.27, 3.61, 50.63], [-6.3, 2.05, 51.12], [-5.28, 2.02, 49.37], [-4.09, -2.71, 49.33], [-7.52, 3.6, 47.71], [-6.37, 2.03, 47.73], [-5.27, 2.02, 46.12], [-4.07, -2.71, 46.12], [-7.52, 3.6, 44.5], [-6.37, 2.02, 44.5], [-5.27, 2.02, 42.89], [-4.07, -2.71, 42.89], [-7.52, 3.6, 41.28], [-6.37, 2.02, 41.28], [-5.27, 2.02, 39.67], [-4.07, -2.71, 39.67], [-7.52, 3.6, 38.06], [-6.37, 2.02, 38.06], [-5.27, 2.02, 36.45], [-4.07, -2.71, 36.44], [-7.51, 3.6, 34.84], [-6.37, 2.03, 34.84], [-5.28, 2.02, 33.22], [-4.07, -2.7, 33.24], [-7.54, 3.64, 31.62], [-6.41, 2.05, 31.61], [-5.31, 2.09, 30.03], [-3.99, -2.68, 29.93], [-11.65, 0.46, 50.63], [-10.68, -1.11, 51.12], [-9.66, -1.14, 49.37], [-8.47, -5.87, 49.33], [-11.9, 0.44, 47.71], [-10.75, -1.13, 47.73], [-9.65, -1.14, 46.12], [-8.45, -5.87, 46.12], [-11.9, 0.44, 44.5], [-10.75, -1.13, 44.5], [-9.65, -1.14, 42.89], [-8.45, -5.87, 42.89], [-11.9, 0.44, 41.28], [-10.75, -1.13, 41.28], [-9.65, -1.14, 39.67], [-8.45, -5.87, 39.67], [-11.9, 0.44, 38.06], [-10.75, -1.13, 38.06], [-9.65, -1.14, 36.45], [-8.45, -5.87, 36.44], [-11.89, 0.44, 34.84], [-10.75, -1.14, 34.84], [-9.64, -1.14, 33.23], [-8.45, -5.86, 33.23], [-11.88, 0.46, 31.64], [-10.75, -1.11, 31.64], [-9.75, -1.08, 29.99], [-8.35, -5.89, 29.97], [-2.78, 0.46, 50.63], [-1.81, -1.11, 51.12], [-5.33, 5.17, 49.37], [-4.15, 0.45, 49.33], [-3.03, 0.44, 47.71], [-1.88, -1.13, 47.73], [-5.33, 5.18, 46.12], [-4.13, 0.45, 46.12], [-3.03, 0.44, 44.5], [-1.88, -1.13, 44.5], [-5.33, 5.18, 42.89], [-4.13, 0.45, 42.89], [-3.03, 0.44, 41.28], [-1.88, -1.13, 41.28], [-5.33, 5.18, 39.67], [-4.13, 0.45, 39.67], [-3.03, 0.44, 38.06], [-1.88, -1.13, 38.06], [-5.33, 5.18, 36.45], [-4.13, 0.45, 36.44], [-3.03, 0.44, 34.83], [-1.88, -1.13, 34.82], [-5.31, 5.18, 33.2], [-4.14, 0.44, 33.22], [-3.04, 0.44, 31.61], [-1.88, -1.12, 31.59], [-5.23, 5.2, 30.04], [-4.25, 0.46, 30.06], [-7.16, -2.7, 50.63], [-6.19, -4.27, 51.12], [-9.71, 2.02, 49.37], [-8.53, -2.71, 49.33], [-7.41, -2.72, 47.71], [-6.26, -4.29, 47.73], [-9.71, 2.02, 46.12], [-8.51, -2.71, 46.12], [-7.41, -2.72, 44.5], [-6.26, -4.29, 44.5], [-9.71, 2.02, 42.89], [-8.51, -2.71, 42.89], [-7.41, -2.72, 41.28], [-6.26, -4.29, 41.28], [-9.71, 2.02, 39.67], [-8.51, -2.71, 39.67], [-7.41, -2.72, 38.06], [-6.26, -4.29, 38.06], [-9.71, 2.02, 36.45], [-8.51, -2.71, 36.44], [-7.41, -2.72, 34.83], [-6.26, -4.29, 34.83], [-9.71, 2.03, 33.21], [-8.51, -2.73, 33.2], [-7.46, -2.73, 31.55], [-6.24, -4.29, 31.56], [-9.53, 2.02, 30.0], [-8.6, -2.68, 29.89], [-2.83, 3.61, 50.63], [-1.86, 2.05, 51.12], [-9.6, -4.3, 49.37], [-4.2, 3.61, 49.33], [-3.08, 3.6, 47.71], [-1.93, 2.03, 47.73], [-9.6, -4.3, 46.12], [-4.18, 3.6, 46.12], [-3.08, 3.6, 44.5], [-1.94, 2.02, 44.5], [-9.6, -4.3, 42.89], [-4.18, 3.6, 42.89], [-3.08, 3.6, 41.28], [-1.94, 2.02, 41.28], [-9.6, -4.3, 39.67], [-4.18, 3.6, 39.67], [-3.08, 3.6, 38.06], [-1.94, 2.02, 38.06], [-9.6, -4.3, 36.45], [-4.18, 3.6, 36.44], [-3.08, 3.59, 34.84], [-1.94, 2.02, 34.83], [-9.6, -4.31, 33.22], [-4.18, 3.6, 33.22], [-3.03, 3.58, 31.62], [-1.92, 2.0, 31.59], [-9.58, -4.32, 29.95], [-4.19, 3.59, 30.07], [-7.21, 0.46, 50.63], [-6.25, -1.11, 51.12], [-5.22, -1.14, 49.37], [-8.58, 0.45, 49.33], [-7.46, 0.44, 47.71], [-6.32, -1.13, 47.73], [-5.22, -1.14, 46.12], [-8.56, 0.45, 46.12], [-7.46, 0.44, 44.5], [-6.32, -1.13, 44.5], [-5.22, -1.14, 42.89], [-8.56, 0.45, 42.89], [-7.46, 0.44, 41.28], [-6.32, -1.13, 41.28], [-5.22, -1.14, 39.67], [-8.56, 0.45, 39.67], [-7.46, 0.44, 38.06], [-6.32, -1.13, 38.06], [-5.22, -1.14, 36.45], [-8.56, 0.45, 36.44], [-7.46, 0.44, 34.85], [-6.33, -1.13, 34.84], [-5.22, -1.16, 33.24], [-8.57, 0.45, 33.26], [-7.43, 0.42, 31.69], [-6.34, -1.17, 31.65], [-5.29, -1.12, 30.03], [-8.5, 0.36, 30.12]], "largest_force_eV_per_A": 0.042}, "notes_on_the_results": {"warnings": ["The joined cell has rearranged, moving an atom of Cu in Cu₂SiSe₃ by 1.3 Å, and another search could end elsewhere."]}, "run_times": ["structure search with the learned potential PET-MAD and D3 (264 atoms): 969 s on 16 vCPUs (AMD EPYC).", "r²SCAN+rVV10 potentials and edges of a bulk crystal in our DFT code, 2 runs (2 to 12 atoms): 6 to 14 s each on 16 vCPUs (AMD EPYC, Intel Xeon).", "HSE06 band edges of a bulk crystal in our DFT code, 2 runs (2 to 12 atoms): 7 to 31 s each on 16 vCPUs (AMD EPYC, Intel Xeon).", "r²SCAN+rVV10 relaxation of a slab in our DFT code, 3 runs (96 to 264 atoms): 112 to 900 s each on 16 vCPUs (AMD EPYC, Intel Xeon).", "r²SCAN+rVV10 single point of a slab in our DFT code, 3 runs (96 to 264 atoms): 51 to 1,475 s each on 16 vCPUs (AMD EPYC, Intel Xeon)."]}